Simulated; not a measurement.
{"formula": "Sr4HfZr3O12", "space_group": "P-1", "property": "band gap", "method": {"name": "HSE06, without phonons or spin–orbit coupling, but for the values that name the coupling", "program": "dft"}, "notes": ["Whether the gap is direct is left open, since the calculated cell is nearly 2 copies of a smaller one, whose bands it folds together.", "The change that spin–orbit coupling makes to the gap is from HSE06 made self-consistent with it."], "values": {"band_gap_eV": 5.4, "gap_type": null, "least_direct_gap_eV": null, "band_gap_with_spin_orbit_eV": 5.39}, "structure": {"cell": {"a": 5.787, "b": 5.829, "c": 8.198, "alpha": 89.99, "beta": 89.99, "gamma": 90}, "sites": [["Sr", "2i", 0.0065, 0.5296, 0.7507], ["Sr", "2i", 0.4936, 0.0294, 0.7507], ["Hf", "1a", 0, 0, 0], ["Zr", "1b", 0, 0, 0.5], ["Zr", "1e", 0.5, 0.5, 0], ["Zr", "1h", 0.5, 0.5, 0.5], ["O", "2i", 0.0727, 0.0174, 0.2489], ["O", "2i", 0.2135, 0.2862, 0.5385], ["O", "2i", 0.2158, 0.2821, 0.9617], ["O", "2i", 0.2821, 0.784, 0.9615], ["O", "2i", 0.2864, 0.7863, 0.5389], ["O", "2i", 0.4265, 0.5181, 0.2498]], "relaxed_in": "r²SCAN", "starting_structure": "a guess, made by putting other elements into another crystal's structure, and relaxing or resizing it with learned potentials"}, "ground_state": {"method": "r²SCAN", "program": "dft", "energy_above_hull_meV_per_atom": 0, "band_gap_eV": 4.37, "band_gap_with_spin_orbit_eV": 4.35, "magnetic_order": "none"}, "notes_on_the_results": {"on_the_method": {"known_error": "In our tests on crystals other than halides to which it gave 4 to 6 eV, HSE06 missed 14 measured band gaps by 0.4 eV on average, nearly always too narrow, and 28 edges of absorption by as much, either way."}}, "run_times": {"this_property": ["HSE06 single point with band energies, 2 runs (20 atoms): 21 s (18 k-points, bands at 2 k-points) and 35 s (24 k-points, bands at 5 k-points) on 16 vCPUs (AMD EPYC).", "HSE06+SOC single point with band energies (20 atoms, 18 k-points, bands at 2 k-points): 1.8 min on 32 vCPUs (AMD EPYC).", "Together these used 73 vCPU-minutes."]}}